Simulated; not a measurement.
{"formula": "Hf3Zr2Ge4", "space_group": "P2_1/c", "property": "plasma frequency and Fermi velocity", "method": {"name": "r²SCAN", "program": "The DFT code and BoltzTraP2 26.3.1", "known_error": "In our tests on 28 metals, its plasma frequencies missed the measured ones by 13% in the median and were mostly too high, most of all in the magnets Fe and FeSn, at 1.7 and 2.6 times the measured."}, "notes": ["BoltzTraP2 interpolated the bands from 1270 irreducible k-points. The sums over the Fermi surface are at 300 K, without spin–orbit coupling. The plasma frequency is Drude's, unscreened. All electrons are taken to have one mean free path λ, which isn't calculated. Correlations that make electrons heavier are left out."], "structure": {"cell": {"a": 7.19, "b": 7.182, "c": 6.98, "beta": 109.93}, "sites": [["Hf", "2a", 0, 0, 0], ["Hf", "4e", 0.2523, 0.1759, 0.7562], ["Zr", "4e", 0.3117, 0.6724, 0.9414], ["Ge", "4e", 0.0156, 0.6326, 0.1359], ["Ge", "4e", 0.42, 0.0313, 0.1553]], "relaxed_in": "r²SCAN", "starting_structure": "a guess, made by putting other elements into another crystal's structure, and relaxing or resizing it with learned potentials"}, "values": {"plasma_frequency_eV": 2.69, "rms_fermi_velocity_1e5_m_per_s": 3.07, "resistivity_times_mean_free_path_1e-16_ohm_m2": 22.5, "lowest_plasma_frequency_eV": 2.26, "highest_plasma_frequency_eV": 2.97, "resistivity_times_mean_free_path_along_best_axis_1e-16_ohm_m2": 19.1, "resistivity_times_mean_free_path_along_worst_axis_1e-16_ohm_m2": 30.5}, "ground_state": {"method": "r²SCAN", "program": "dft", "energy_above_hull_meV_per_atom": 0, "magnetic_order": "none"}, "notes_on_the_results": {"notes": ["The plasma frequency is 2.97 eV at 12° from a, 2.79 along b and 2.26 at 12° from the normal to the ab plane, with a root mean square of 2.69. On their own k-mesh, these sums have 0.55 states per eV and atom at the Fermi level.", "The resistivity times λ is 19.1 × 10⁻¹⁶ Ω m² at 8° from a, 20.7 along b and 30.5 at 8° from the normal to the ab plane, with a harmonic mean of 22.5."]}, "run_times": {"this_property": ["r²SCAN single point with band energies, 7 runs (18 atoms, 150 k-points): from 19 s (bands at 75 k-points) to 1.9 min (bands at 1,270 k-points) on 16 vCPUs (AMD EPYC), summing to 5.9 min.", "BoltzTraP2, band interpolation and Boltzmann transport, 4 runs (18 atoms): from 2 s (7 bands, 75 irreducible k-points) to 9 s (8 bands, 1,270 irreducible k-points) on 4 vCPUs (AMD EPYC), summing to 16 s.", "Together these used 95 vCPU-minutes."]}}